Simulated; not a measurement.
{"material": "Fm-3m Ir(100) on Fm-3m SnF₃(100)", "family": "metals on semiconductors and insulators", "design": {"substrate": "SnF3", "film": "Ir", "fit": 1}, "method": "One abrupt interface between two stoichiometric slabs in vacuum, at 0 K, with the film strained to the substrate. Indices are on the axes of each space group's standard setting. Each crystal was relaxed beforehand in r²SCAN+rVV10 in VASP. The learned potential PET-MAD ranked its faces and endings, and with D3 chose the arrangement, and but for magnetic metals and some other magnets set the film's thinning and inner displacements and each slab's far face, which DFT holds as they are. r²SCAN+rVV10 in our DFT code (PAW, 480 eV, dipole correction) relaxed up to 6 Å on each side of the interface, and the same atoms of each slab alone, for up to three pairs of endings. The values are those of the pair with the highest work of separation less the cost of its two cuts, which is the potential's less what the bare slabs gain in DFT. Band edges are those of the unstrained bulk crystals in HSE06, plus any spin–orbit shift from r²SCAN in VASP, lined up by the atoms' potentials in each slab's middle, and followed to the interface along any field there.", "check_against_measurements": {"summary": "The barriers were compared with published measurements on 249 pairs, whatever face was measured and with a pair's two barriers related by its measured gap, and were 0.45 eV off for electrons and 0.53 for holes (root mean square), with the largest misses on wide gaps. Their differences between two substrates under one metal beat predicting none, though for electrons only narrowly without the gaps of over 5 eV, but those between two metals on one substrate didn't: they were 0.44 eV off against 0.38, though 70% of those measured at 0.2 eV or more had the right sign. The works were compared with those of 62 pairs, mostly from liquid drops on ceramics or glass and then raised by 28% (the median by which the solid metals' calculated surface energies exceed their liquids' measured surface tensions), and were 0.76 J/m² too high on average, most of all on nitrides, SiC and diamond, and their differences were worse than predicting none (1.04 against 0.54 J/m²). The dipole is unchecked. Where two metals' barriers were calculated to differ by 0.65 eV or more, the measured difference was typically a third of that, so a ranking of metals is the calculation's, and may not hold in real contacts. The 25 electron barriers that were calculated at 0.6 eV or less, with 1.5 eV or more for holes, were 0.5 eV too low on average. About a fifth of the library was added after this comparison: most of its magnets, ordered alloys and semimetals, every crystal of over 24 atoms, and those with Pr, Nd or a noble gas. Eleven electron barriers with those metals, seven of them Cr's, were then 0.77 eV off, or 0.43 without Cr on BN, which was 2.2 eV too low. Three more were stopped unfinished.", "properties": {"electron barrier": {"bar": "missed, with an error in a change of substrate of 0.63 eV, against a bar of 0.40 and 1.31 for predicting no change", "least_change_taken_as_resolved": "0.65 eV"}, "hole barrier": {"bar": "missed, with an error in a change of substrate of 0.80 eV, against a bar of 0.40 and 1.71 for predicting no change", "least_change_taken_as_resolved": "0.8 eV"}}, "failed": {"a barrier's change between two metals on one substrate": "an error of 0.44 eV, against a bar of 0.40 and 0.38 for predicting no change", "work of separation": "an error in a change of 1.04 J/m², against a bar of 0.45 and 0.54 for predicting no change"}}, "known_limit": "Against measurements of liquid metals on crystals with a gap, this method's works of separation did worse than predicting no change. They are those of ideal, clean faces, and can be many times the measured ones, above all on diamond, SiC and nitrides. Our DFT code often warns that a k-mesh, which is shifted off Γ, lacks the crystal's symmetry. For 107 bulk crystals with that warning, the HSE06 gaps were within 0.1 eV of VASP's. Its effect on the slabs is untested.", "warnings": ["Nothing tests how far the two crystals would react in time, or whether this interface could be grown. Other faces, endings or oxygen contents can give very different values."], "caution": "Some of these results are doubtful; see the notes after them.", "substrate": {"formula": "SnF3", "space_group": "Fm-3m", "lattice_lengths_A": [8.683, 8.683, 8.683], "face": "(100)", "cells_in_the_ending": 1, "outer_planes_before_relaxing": "F, Sn₂F₄ at 2.0 Å", "on_the_relaxed_bare_face": "each element's outermost atom lies at a depth of 0.0 Å for F and 1.7 Å for Sn", "hse06_gap_eV": 3.97, "r2scan_rvv10_gap_without_spin_orbit_coupling_eV": 3.2, "spin_orbit_coupling_included": true, "bare_ionisation_energy_eV": 8.16, "bare_electron_affinity_eV": 4.19}, "film": {"formula": "Ir", "space_group": "Fm-3m", "lattice_lengths_A": [3.833, 3.833, 3.833], "face": "(100)", "cells_in_the_ending": 1, "outer_planes_before_relaxing": "Ir, Ir at 1.9 Å", "note": "The lattice lengths are the unstrained crystal's, and the bare levels the strained film's.", "bare_work_function_eV": 5.73}, "fit": "5 cells of Ir(100) on 1 of SnF₃(100), with [031] along [011], in 37.7 Å² and 75 atoms; the film is strained by +1.3% and +1.3% in the plane and −0.9% along its normal", "values": {"electron_barrier_eV": 2.88, "hole_barrier_eV": 1.1, "work_of_separation_J_per_m2": 0.55, "shortest_distance_across_A": 2.15, "interface_dipole_eV": -1.34}, "standard_errors": {}, "definitions": {"electron_barrier_eV": "The substrate's conduction edge less the Fermi level.", "hole_barrier_eV": "The Fermi level less the substrate's valence edge.", "work_of_separation_J_per_m2": "The energy to part the interface into two relaxed slabs, with the film still strained.", "shortest_distance_across_A": "The shortest distance between an atom of the substrate and one of the film.", "interface_dipole_eV": "How far joining raises the film's levels against the substrate's, from where a common vacuum level puts them."}, "search": ["the learned potential PET-MAD, with D3's dispersion, relaxed 32 placings, and has a work of separation of 0.45 J/m² for this one", "SnF₃ ends, before relaxing and in one cell of its face, in F, Sn₂F₄ at 2.0 Å"], "other_endings": [], "bonding": "shortest distance across 2.15 Å (Ir–F, the film's atom first); contacts within 1.17 times their covalent radii and 0.7 Å of both atoms' shortest: Ir–F 5.3 per nm² at 2.15 Å, Ir–Sn 5.3 per nm² at 2.90–2.96 Å", "structure": {"cell_A": [[6.14, 0.0, 0.0], [0.0, 6.14, 0.0], [0.0, 0.0, 46.08]], "symbols": "F Sn Sn F F F F F F Sn Sn F F F F F F Sn Sn F F F F F F Sn Sn F F F F F F Sn Sn F F F F F Ir Ir Ir Ir Ir Ir Ir Ir Ir Ir Ir Ir Ir Ir Ir Ir Ir Ir Ir Ir Ir Ir Ir Ir Ir Ir Ir Ir Ir Ir Ir Ir Ir Ir Ir", "substrate_atoms": 40, "positions_from_the_learned_potential_A": [[6.09, 0.2, 6.54], [6.13, 5.79, 8.37], [3.08, 2.63, 8.22], [4.72, 1.02, 8.87], [1.42, 4.4, 8.16], [4.71, 4.39, 8.2], [1.4, 1.03, 8.83], [0.01, 5.29, 10.29], [3.07, 3.05, 10.37], [3.07, 3.07, 12.4], [6.14, 0.0, 12.4], [1.67, 4.47, 12.4], [4.47, 1.67, 12.4], [1.67, 1.67, 12.4], [4.47, 4.47, 12.4], [3.07, 3.07, 14.38], [6.14, 0.0, 14.75], [0.0, 0.0, 16.74], [3.07, 3.07, 16.74], [4.74, 1.4, 16.74], [1.4, 4.74, 16.74], [4.74, 4.74, 16.74], [1.4, 1.4, 16.74], [0.0, 0.0, 18.72], [3.07, 3.07, 19.1], [3.07, 3.07, 21.08], [0.0, 0.0, 21.08], [1.67, 4.47, 21.08], [4.47, 1.67, 21.08], [1.67, 1.67, 21.08], [4.47, 4.47, 21.08], [3.08, 3.08, 23.05], [5.24, 5.27, 23.38], [0.26, 6.01, 24.75], [3.3, 3.01, 25.77], [5.34, 1.5, 25.02], [1.29, 4.37, 25.13], [5.08, 5.19, 26.09], [1.41, 0.52, 23.34], [1.54, 0.75, 26.08], [5.15, 5.46, 39.54], [4.53, 3.62, 37.74], [5.14, 5.46, 35.83], [4.53, 3.62, 33.92], [5.13, 5.47, 32.02], [4.53, 3.64, 30.11], [5.13, 5.48, 28.25], [0.23, 3.01, 39.54], [5.76, 1.17, 37.74], [0.23, 3.01, 35.83], [5.75, 1.17, 33.92], [0.23, 3.01, 32.0], [5.77, 1.13, 30.08], [0.23, 3.01, 28.32], [2.69, 4.23, 39.54], [2.07, 2.39, 37.74], [2.68, 4.24, 35.83], [2.07, 2.4, 33.92], [2.67, 4.23, 32.0], [2.06, 2.37, 30.11], [2.68, 4.2, 28.29], [3.92, 1.78, 39.54], [3.3, 6.08, 37.74], [3.91, 1.78, 35.83], [3.3, 6.08, 33.92], [3.92, 1.79, 32.0], [3.3, 6.08, 30.08], [3.93, 1.81, 28.29], [1.46, 0.55, 39.54], [0.84, 4.85, 37.74], [1.46, 0.55, 35.83], [0.84, 4.85, 33.92], [1.46, 0.55, 32.02], [0.83, 4.88, 30.09], [1.48, 0.54, 28.24]], "relaxed_positions_A": [[6.09, 0.2, 6.54], [6.13, 5.79, 8.37], [3.08, 2.63, 8.22], [4.72, 1.02, 8.87], [1.42, 4.4, 8.16], [4.71, 4.39, 8.2], [1.4, 1.03, 8.83], [0.01, 5.29, 10.29], [3.07, 3.05, 10.37], [3.07, 3.07, 12.4], [6.14, 0.0, 12.4], [1.67, 4.47, 12.4], [4.47, 1.67, 12.4], [1.67, 1.67, 12.4], [4.47, 4.47, 12.4], [3.07, 3.07, 14.38], [6.14, 0.0, 14.75], [0.0, 0.0, 16.74], [3.07, 3.07, 16.74], [4.74, 1.4, 16.74], [1.4, 4.74, 16.74], [4.74, 4.74, 16.74], [1.4, 1.4, 16.74], [0.0, 0.0, 18.72], [3.07, 3.07, 19.1], [3.07, 3.07, 21.08], [0.0, 0.0, 21.08], [1.67, 4.47, 21.08], [4.47, 1.67, 21.08], [1.67, 1.67, 21.08], [4.47, 4.47, 21.08], [3.08, 3.07, 23.07], [5.26, 5.18, 23.44], [0.26, 6.01, 24.75], [3.26, 3.06, 25.65], [5.29, 1.48, 25.0], [1.36, 4.39, 25.13], [5.11, 5.14, 26.09], [1.43, 0.53, 23.39], [1.52, 0.78, 26.07], [5.15, 5.46, 39.48], [4.53, 3.62, 37.69], [5.14, 5.46, 35.78], [4.53, 3.62, 33.86], [5.14, 5.46, 31.97], [4.54, 3.63, 30.06], [5.12, 5.46, 28.21], [0.24, 3.0, 39.48], [5.76, 1.16, 37.69], [0.23, 3.0, 35.78], [5.76, 1.16, 33.86], [0.23, 3.0, 31.96], [5.77, 1.13, 30.04], [0.23, 3.0, 28.28], [2.69, 4.23, 39.48], [2.08, 2.39, 37.69], [2.69, 4.23, 35.78], [2.07, 2.39, 33.86], [2.68, 4.23, 31.95], [2.07, 2.37, 30.06], [2.68, 4.19, 28.25], [3.92, 1.77, 39.48], [3.3, 6.07, 37.69], [3.92, 1.78, 35.78], [3.3, 6.07, 33.86], [3.92, 1.78, 31.95], [3.3, 6.07, 30.04], [3.92, 1.82, 28.25], [1.47, 0.54, 39.48], [0.85, 4.84, 37.69], [1.46, 0.55, 35.78], [0.85, 4.85, 33.86], [1.46, 0.54, 31.97], [0.83, 4.87, 30.04], [1.49, 0.55, 28.21]], "largest_force_eV_per_A": 0.066}, "notes_on_the_results": {"warnings": ["The joined cell has rearranged, moving an atom of F in SnF₃ by 2.2 Å, and another search could end elsewhere."]}, "run_times": ["structure search with the learned potential PET-MAD and D3 (75 atoms): 210 s on 16 vCPUs (AMD EPYC).", "r²SCAN+rVV10 potentials and edges of a bulk crystal in our DFT code (8 atoms): 5 s on 16 vCPUs (AMD EPYC).", "HSE06 band edges of a bulk crystal in our DFT code (8 atoms): 7 s on 16 vCPUs (AMD EPYC).", "r²SCAN+rVV10 relaxation of a slab in our DFT code, 3 runs (35 to 75 atoms): 39 to 200 s each on 16 vCPUs (AMD EPYC).", "r²SCAN+rVV10 single point of a slab in our DFT code, 3 runs (35 to 75 atoms): 46 to 185 s each on 16 vCPUs (AMD EPYC)."]}